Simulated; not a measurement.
{"formula": "BaTi2F10", "space_group": "C2/c", "property": "phonon spectrum", "method": {"name": "harmonic phonons by finite displacements in r²SCAN", "program": "The DFT code for the forces and phonopy 4.13 for the interpolation, with our own scripts for the force constants and sums", "known_error": "In our tests of r²SCAN on insulators without moments, the highest optical frequency at Γ, without any longitudinal shift, was typically 1.3% from the measured one (91 crystals) and the entropy at 298 K 1.2% (62), with nine in ten within about 6 and 4%, but one soft polar mode was 30% too low."}, "notes": ["The force constants are from frozen waves at 6 distinct wavevectors, on a superlattice that is at least 12 Å across.", "The LO–TO splitting is from Born charges and ε∞ found by perturbation theory with r²SCAN.", "The optical frequencies at Γ are without the shift of the longitudinal modes.", "The sums over the modes are given whether or not the crystal survives to each temperature, and leave out anharmonicity and thermal expansion.", "An instability between the calculated wavevectors could be missed, as could a weak one to a uniform strain.", "The Debye temperature is that of a Debye spectrum with the same mean frequency, and can lie far from the usual one, which rests on the sound waves.", "The dispersion's lines are in the reciprocal axes of the conventional cell, and run from Γ up to the wave that doubles the primitive cell. A point with * is interpolated, which is least sure for the lowest branches, and can make a real mode imaginary. At ζ = 0 the longitudinal modes have their shift for that direction.", "Wavevectors q are in the reciprocal axes of the conventional cell. After ≡ comes the shortest equivalent one.", "The remaining notes are on the crystal's structure and ground state.", "The gap of a halide in r²SCAN is typically 25 to 35% too narrow, by our tests."], "structure": {"cell": {"a": 6.016, "b": 14.763, "c": 8.387, "beta": 107.08}, "sites": [["Ba", "4e", 0, 0.0763, 0.25], ["Ti", "8f", 0.1936, 0.343, 0.1061], ["F", "4e", 0, 0.294, 0.25], ["F", "4e", 0, 0.8026, 0.25], ["F", "8f", 0.0814, 0.3607, 0.552], ["F", "8f", 0.1621, 0.208, 0.0757], ["F", "8f", 0.1835, 0.059, 0.9854], ["F", "8f", 0.2258, 0.4294, 0.2674]], "relaxed_in": "r²SCAN", "starting_structure": "a guess, made by putting other elements into another crystal's structure, and relaxing or resizing it with learned potentials"}, "values": {"has_imaginary_modes": false, "highest_frequency_cm-1": 740, "optical_frequencies_at_gamma_cm-1": [49, 79, 79, 85, 89, 93, 94, 95, 100, 104, 106, 108, 110, 116, 123, 128, 132, 142, 153, 158, 158, 165, 177, 178, 182, 196, 198, 208, 214, 225, 232, 237, 244, 246, 249, 255, 257, 263, 269, 292, 302, 308, 314, 322, 337, 337, 344, 378, 379, 385, 401, 403, 405, 406, 431, 439, 449, 465, 475, 477, 494, 502, 504, 522, 530, 535, 539, 604, 610, 618, 629, 636, 653, 672, 683], "highest_longitudinal_frequency_at_gamma_cm-1": 740, "frequencies_at_zone_boundary_cm-1": {"q = (1, 0, 0) ≡ (0, 1, 0)": [35, 46, 52, 65, 73, 74, 78, 80, 94, 97, 99, 106, 107, 109, 111, 115, 119, 120, 128, 130, 145, 153, 153, 157, 169, 180, 180, 184, 194, 200, 202, 214, 223, 231, 244, 246, 249, 249, 256, 261, 268, 270, 289, 299, 305, 315, 319, 337, 344, 349, 380, 382, 389, 401, 405, 405, 412, 430, 440, 449, 462, 467, 479, 514, 515, 523, 523, 532, 534, 536, 607, 618, 627, 654, 655, 656, 677, 690], "q = (1/2, 1/2, 1/2)": [37, 54, 56, 69, 71, 75, 76, 82, 84, 91, 92, 99, 101, 109, 110, 122, 123, 123, 129, 138, 140, 145, 160, 167, 167, 176, 179, 181, 182, 204, 211, 212, 226, 229, 230, 231, 248, 253, 258, 269, 281, 284, 294, 300, 300, 319, 320, 328, 338, 373, 373, 376, 388, 390, 399, 416, 418, 425, 434, 457, 463, 467, 479, 482, 510, 519, 524, 530, 560, 590, 606, 612, 623, 633, 648, 656, 665, 682], "q = (0, 0, 1/2)": [46, 46, 57, 57, 74, 74, 84, 84, 88, 88, 102, 102, 107, 107, 109, 109, 121, 121, 128, 128, 146, 146, 154, 154, 170, 170, 186, 186, 211, 211, 212, 212, 220, 220, 239, 239, 256, 256, 260, 260, 270, 270, 308, 308, 316, 316, 323, 323, 347, 347, 365, 365, 401, 401, 409, 409, 425, 425, 437, 437, 463, 463, 496, 496, 518, 518, 525, 525, 535, 535, 619, 619, 635, 635, 651, 651, 701, 701], "q = (1, 0, 1/2) ≡ (0, 1, 1/2)": [49, 49, 62, 62, 70, 70, 84, 84, 98, 98, 100, 100, 100, 100, 112, 112, 120, 120, 131, 131, 147, 147, 154, 154, 170, 170, 184, 184, 211, 211, 217, 217, 222, 222, 237, 237, 250, 250, 262, 262, 267, 267, 301, 301, 318, 318, 320, 320, 349, 349, 371, 371, 399, 399, 411, 411, 424, 424, 435, 435, 464, 464, 483, 483, 520, 520, 532, 532, 538, 538, 607, 607, 635, 635, 653, 653, 698, 698], "q = (1/2, 1/2, 0)": [53, 57, 62, 62, 67, 67, 76, 80, 85, 88, 93, 103, 105, 107, 112, 116, 121, 126, 134, 135, 148, 150, 159, 161, 171, 172, 179, 180, 193, 194, 209, 210, 216, 220, 238, 239, 243, 245, 264, 264, 281, 282, 295, 306, 307, 310, 322, 324, 356, 356, 375, 377, 388, 389, 407, 412, 416, 417, 455, 455, 466, 469, 482, 486, 502, 512, 533, 537, 563, 564, 603, 612, 618, 626, 641, 655, 682, 705]}, "dispersion_cm-1": {"(ζ, 0, 0)": {"ζ = 0": [0, 0, 0, 49, 79, 79, 87, 89, 93, 95, 100, 103, 104, 106, 110, 114, 116, 128, 132, 133, 142, 153, 158, 158, 165, 178, 179, 182, 196, 198, 208, 214, 225, 237, 239, 243, 246, 249, 255, 257, 265, 269, 299, 308, 314, 320, 322, 337, 337, 344, 378, 384, 385, 403, 403, 405, 406, 431, 449, 458, 465, 477, 491, 494, 502, 504, 530, 535, 539, 546, 604, 618, 628, 636, 653, 672, 683, 718], "ζ = 1/2*": [55, 56, 62, 65, 66, 69, 72, 81, 83, 89, 96, 99, 104, 107, 111, 117, 122, 126, 134, 135, 149, 149, 159, 161, 171, 172, 179, 181, 192, 194, 208, 210, 216, 220, 238, 239, 244, 244, 264, 264, 280, 282, 295, 305, 307, 311, 322, 324, 354, 359, 374, 378, 388, 389, 410, 412, 414, 418, 454, 456, 467, 469, 482, 486, 506, 508, 529, 538, 564, 565, 605, 606, 622, 629, 638, 655, 683, 705], "ζ = 1": [35, 46, 52, 65, 73, 74, 78, 80, 94, 97, 99, 106, 107, 109, 111, 115, 119, 120, 128, 130, 145, 153, 153, 157, 169, 180, 180, 184, 194, 200, 202, 214, 223, 231, 244, 246, 249, 249, 256, 261, 268, 270, 289, 299, 305, 315, 319, 337, 344, 349, 380, 382, 389, 401, 405, 405, 412, 430, 440, 449, 462, 467, 479, 514, 515, 523, 523, 532, 534, 536, 607, 618, 627, 654, 655, 656, 677, 690]}, "(0, ζ, 0)": {"ζ = 0": [0, 0, 0, 49, 79, 79, 85, 89, 93, 94, 95, 100, 104, 106, 108, 116, 123, 128, 132, 142, 143, 155, 158, 158, 165, 177, 182, 183, 196, 198, 209, 214, 226, 232, 237, 243, 247, 249, 255, 257, 263, 269, 292, 302, 308, 314, 322, 337, 344, 352, 379, 380, 385, 401, 403, 406, 413, 439, 440, 449, 465, 475, 477, 502, 504, 522, 528, 530, 539, 541, 610, 618, 629, 636, 653, 672, 681, 688], "ζ = 1/2*": [21, 28, 50, 52, 69, 77, 80, 86, 93, 96, 97, 101, 107, 108, 111, 116, 120, 128, 131, 134, 143, 154, 155, 157, 167, 178, 182, 184, 195, 199, 205, 214, 224, 232, 241, 244, 248, 249, 255, 259, 265, 270, 291, 301, 307, 315, 320, 337, 344, 351, 380, 380, 387, 402, 403, 405, 413, 435, 440, 449, 467, 468, 479, 506, 510, 523, 528, 532, 536, 538, 608, 618, 628, 642, 654, 667, 679, 689], "ζ = 1": [35, 46, 52, 65, 73, 74, 78, 80, 94, 97, 99, 106, 107, 109, 111, 115, 119, 120, 128, 130, 145, 153, 153, 157, 169, 180, 180, 184, 194, 200, 202, 214, 223, 231, 244, 246, 249, 249, 256, 261, 268, 270, 289, 299, 305, 315, 319, 337, 344, 349, 380, 382, 389, 401, 405, 405, 412, 430, 440, 449, 462, 467, 479, 514, 515, 523, 523, 532, 534, 536, 607, 618, 627, 654, 655, 656, 677, 690]}, "(0, 0, ζ)": {"ζ = 0": [0, 0, 0, 49, 79, 79, 85, 89, 93, 95, 100, 103, 104, 106, 110, 113, 116, 128, 129, 132, 142, 153, 158, 160, 165, 178, 182, 196, 197, 198, 208, 214, 225, 237, 244, 244, 246, 249, 257, 262, 269, 278, 302, 308, 314, 316, 322, 337, 337, 344, 378, 379, 385, 403, 405, 405, 406, 431, 440, 449, 465, 477, 494, 501, 502, 504, 530, 530, 535, 539, 604, 618, 629, 636, 653, 672, 683, 710], "ζ = 1/4*": [25, 33, 41, 55, 69, 79, 83, 86, 95, 96, 101, 104, 104, 104, 109, 110, 117, 125, 128, 132, 145, 150, 154, 158, 167, 176, 179, 193, 202, 203, 212, 215, 221, 230, 238, 248, 251, 251, 255, 262, 269, 275, 304, 309, 315, 318, 320, 330, 342, 347, 368, 373, 399, 401, 402, 410, 413, 428, 438, 449, 464, 465, 496, 501, 507, 511, 527, 532, 532, 537, 609, 625, 626, 636, 649, 665, 690, 708], "ζ = 1/2": [46, 46, 57, 57, 74, 74, 84, 84, 88, 88, 102, 102, 107, 107, 109, 109, 121, 121, 128, 128, 146, 146, 154, 154, 170, 170, 186, 186, 211, 211, 212, 212, 220, 220, 239, 239, 256, 256, 260, 260, 270, 270, 308, 308, 316, 316, 323, 323, 347, 347, 365, 365, 401, 401, 409, 409, 425, 425, 437, 437, 463, 463, 496, 496, 518, 518, 525, 525, 535, 535, 619, 619, 635, 635, 651, 651, 701, 701]}}, "density_of_states": {"bin_width_cm-1": 40, "percent_of_modes": [1, 7, 13, 9, 7, 8, 8, 7, 4, 5, 6, 5, 4, 5, 1, 5, 4, 2, 0]}, "mean_frequency_cm-1": 300, "mean_frequency_by_element_cm-1": {"Ba": 93, "Ti": 359, "F": 309}, "debye_temperature_of_the_mean_frequency_K": 575, "widest_gap_cm-1": 0, "zero_point_energy_meV_per_atom": 55.8, "vibrational_free_energy_meV_per_atom": {"50 K": 55, "100 K": 53, "200 K": 40, "298 K": 20, "600 K": -82, "1000 K": -274}, "vibrational_entropy_J_per_K_mol_atoms": {"50 K": 2.4, "100 K": 7.3, "200 K": 16.6, "298 K": 24.1, "600 K": 39.6, "1000 K": 51.9}, "isochoric_heat_capacity_J_per_K_mol_atoms": {"50 K": 4.5, "100 K": 10.0, "200 K": 17.0, "298 K": 20.3, "600 K": 23.6, "1000 K": 24.4}, "isochoric_specific_heat_at_298_K_J_per_g_K": 0.625, "mean_on_site_force_constant_N_per_m": {"Ba": 87, "Ti": 474, "F": 141}, "rms_displacement_along_one_axis_at_298_K_Å": {"Ba": 0.102, "Ti": 0.09, "F": 0.133}, "rms_displacement_along_one_axis_at_0_K_Å": {"Ba": 0.039, "Ti": 0.041, "F": 0.067}, "rms_displacement_by_axis_at_298_K_Å": {"Ba": {"a": 0.101, "b": 0.096, "c": 0.106}, "Ti": {"a": 0.088, "b": 0.087, "c": 0.095}, "F": {"a": 0.138, "b": 0.124, "c": 0.129}}}, "ground_state": {"method": "r²SCAN", "program": "dft", "energy_above_hull_meV_per_atom": 32, "magnetic_order": "none"}, "notes_on_the_results": {"notes": ["The zone's boundary is listed only where a wave doubles the cell. The softest mode there has 60% of its kinetic energy on F, 25% on Ba and 16% on Ti. F moves furthest.", "The spectrum has no gap wider than 6 cm⁻¹."]}, "run_times": {"this_property": ["r²SCAN single point (26 atoms, 40 k-points): 19 s on 4 vCPUs (AMD EPYC).", "r²SCAN single point, 181 runs: from 8 s (26 atoms, 40 k-points) to 71 s (52 atoms, 20 k-points) on 16 vCPUs, summing to 57 min.", "r²SCAN DFPT permittivity and Born charges with their ground state (26 atoms, 40 k-points, further k-points of its own for the field's response): 17 s on 16 vCPUs (AMD EPYC).", "phonopy, phonon spectrum and thermal properties from given force constants (26 atoms): 14 s on 4 vCPUs (AMD EPYC).", "phonopy, phonon density of states from given force constants (26 atoms): 6 s on 4 vCPUs (AMD EPYC).", "phonopy, phonon dispersion from given force constants (26 atoms): 2 s on 4 vCPUs (AMD EPYC).", "Together these used 15 vCPU-hours."]}}